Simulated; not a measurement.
{"property": "nucleation of a metal on a surface: a small cluster, flat against heaped", "metal": "Sn", "atoms": 4, "substrate": "Ta(110)", "series": ["Sn clusters on Ta(110), by the number of atoms", "Clusters of 4 atoms on Ta(110), by the metal", "Clusters of 4 Sn atoms, by the substrate"], "slab": "The slab was cut from the bulk crystal, and its lowest 48 atoms are held. Its cell has 96 atoms.", "method": "Plane-wave PAW DFT, with a dipole correction, a 3×3 k-mesh and 0.15 eV of Gaussian smearing, from which the energies are extrapolated to none. r²SCAN+rVV10 (cutoff 450 eV) chose the structures. RPBE (420 eV) and PBEsol (420 eV) relaxed those again wherever they give a value, with no wider search. Each of these has its own lattice constant. In the DFT code each final energy had a search for lower electronic states with collinear spins, which doesn't try every magnetic order. There is no spin–orbit, zero-point or thermal term, and no vibrations were calculated. The free atom is in each method's lowest state, which needn't be the real atom's.", "search": "The learned potentials PET-MAD-S v1.6.0 and PET-OMat-S v1.0.0 (with D3) relaxed 200 random, grown and altered starts, and any that split or came within 4.3 Å of its periodic image was dropped. r²SCAN+rVV10 at 450 eV on a 2×2 k-mesh shifted off Γ began to relax 9 of their low structures, and went on with 2, of which 2 had the full settings. A potential also chose some of the relaxations' steps, but every structure here ends on DFT's own forces (at most 0.06 eV/Å, or 0.08 in the other relaxed methods).", "definitions": "A cluster is heaped if an atom sits on top of others, or stands over 1.2 Å above one and clearly further from the slab, so an upright one counts. Any other is called flat, and can be tilted, puckered or even three-dimensional. Either may be a saddle. One under which a bond of the slab has parted counts apart, as reacted. Reactions, alloying and defects weren't searched for. But for their difference, the energies are of the lower of flat and heaped, and a positive binding is a gain.", "known_errors": "This method missed our own marks against measurements. In r²SCAN+rVV10, dimers' binding on metals had a median error of 47% (0.09 eV; always guessing the measured median gives 34%), too strong in 6 of 14, with the right sign in 10 of 11 changes over 0.1 eV. Lone atoms' binding, nearly all on metals, had a median error of 26% (0.53 eV; always guessing the measured median gives 15%), too strong in 21 of 26, with the right sign in 48 of 62 changes over 0.1 eV. Whether the flat cluster of six is the lower gave the observed wetting in 50 of 59 pairs, and wrongly said 'wets' in 9 and 'does not wet' in 0, while guessing that metals alone are wetted gets 50. No nitride, silica or passivated face was among these. A search of twice the effort from another seed, on 25 random pairs of this sort, ended over 0.1 eV lower for 8 of 129 structures and as much higher for 1 (by at most 1.2 eV, or 11% of that one's binding against free atoms). It found 6 forms that the first hadn't, and missed 3. With a denser mesh (and a metal one layer thicker) or a wider sheet, the binding per atom of 12 clusters of four against free atoms moved by at most 0.09 eV (2%). Heaped less flat moved by at most 0.11 eV (10% of its mean size), but for one case whose new search missed the lowest heap, by 2.0 eV.", "doubts": ["Some of these results are doubtful; see the notes after them."], "energies_eV": {"heaped less flat, for the whole cluster (positive if flat is lower)": {"r²SCAN+rVV10": 1.29, "RPBE": 1.08, "PBEsol": 1.27}, "binding per atom, against lone adatoms": {"r²SCAN+rVV10": 0.33, "RPBE": 0.27, "PBEsol": 0.36}, "binding of the last atom, against a lone adatom": {"r²SCAN+rVV10": 0.61, "RPBE": 0.48, "PBEsol": 0.63}, "binding per atom, against free atoms": {"r²SCAN+rVV10": 4.66, "RPBE": 3.86, "PBEsol": 4.71}, "binding against two clusters, of 2 and 2 atoms": {"r²SCAN+rVV10": 0.67, "RPBE": 0.53, "PBEsol": 0.7}}, "agreement_on_the_sign": {"heaped less flat, for the whole cluster (positive if flat is lower)": "all 3 methods agree", "binding per atom, against lone adatoms": "all 3 methods agree"}, "structures_in_r²SCAN+rVV10": {"surface_cell_ang": [[11.41, -8.07], [7.61, 10.76]], "flat": {"shape": "planar", "raised_atoms": 0, "distances_between_neighbours_ang": [3.01, 3.01, 3.01, 3.01], "each_atom's_nearest_in_the_slab_ang": ["Ta 2.84, Ta 3.02", "Ta 2.92, Ta 2.92, Ta 3.27, Ta 3.30", "Ta 2.85, Ta 3.02", "Ta 2.92, Ta 2.92, Ta 3.27, Ta 3.30"], "heights_over_the_clean_slab's_highest_atom_but_H_ang": [2.37, 2.41, 2.37, 2.41], "largest_move_of_a_slab_atom_but_H_ang": 0.16, "bader_charge_e": -1.04, "atoms'_Hirshfeld_moments_muB": [0.0, 0.0, 0.0, 0.0], "moment_of_the_cell_muB": 0.0, "work_function_eV": 4.96, "binding_within_the_cluster_lifted_off_and_frozen_eV": 7.87, "binding_of_that_frozen_cluster_to_the_slab_eV": 10.79, "distance_to_its_periodic_image_ang": 9.3, "atoms_from_its_middle_ang": ["Sn 1.12 1.58 -0.02", "Sn 1.88 -1.33 0.02", "Sn -1.12 -1.58 -0.02", "Sn -1.88 1.33 0.02"], "nearest_slab_atoms_ang": ["Ta 2.00 2.82 -2.42", "Ta -2.00 -2.82 -2.42", "Ta 0.89 -2.75 -2.34", "Ta -0.89 2.75 -2.34", "Ta 2.89 0.08 -2.34", "Ta -2.89 -0.08 -2.34", "Ta 0.00 0.00 -2.34", "Ta -3.76 2.66 -2.31", "Ta 3.76 -2.66 -2.31"]}, "heaped": {"shape": "three-dimensional", "raised_atoms": 1, "distances_between_neighbours_ang": [2.92, 2.93, 2.93, 3.18, 3.18, 3.75], "each_atom's_nearest_in_the_slab_ang": ["Ta 2.77, Ta 2.91, Ta 3.18", "Ta 2.88, Ta 2.88, Ta 3.02", "Ta 2.77, Ta 2.91, Ta 3.18", "Ta 4.44"], "heights_over_the_clean_slab's_highest_atom_but_H_ang": [2.3, 2.31, 2.3, 4.46], "largest_move_of_a_slab_atom_but_H_ang": 0.15, "bader_charge_e": -0.93, "atoms'_Hirshfeld_moments_muB": [0.0, 0.0, 0.0, 0.0], "moment_of_the_cell_muB": 0.0, "work_function_eV": 4.66, "binding_within_the_cluster_lifted_off_and_frozen_eV": 8.01, "binding_of_that_frozen_cluster_to_the_slab_eV": 9.36, "distance_to_its_periodic_image_ang": 9.4, "atoms_from_its_middle_ang": ["Sn 0.43 1.99 -0.54", "Sn 1.45 -1.03 -0.53", "Sn -1.73 -1.07 -0.54", "Sn -0.15 0.11 1.62"], "nearest_slab_atoms_ang": ["Ta 1.27 3.32 -2.82", "Ta -2.70 -2.31 -2.82", "Ta 2.20 0.59 -2.79", "Ta 0.17 -2.27 -2.79", "Ta -0.69 0.48 -2.77", "Ta 3.09 -2.19 -2.79", "Ta -3.57 0.49 -2.82", "Ta -1.65 3.20 -2.82"]}}, "lone_adatom": {"binding_against_the_free_atom_eV": {"r²SCAN+rVV10": 4.33, "RPBE": 3.59, "PBEsol": 4.35}, "in_r²SCAN+rVV10": {"each_atom's_nearest_in_the_slab_ang": ["Ta 2.80, Ta 2.80, Ta 3.15, Ta 3.15"], "heights_over_the_clean_slab's_highest_atom_but_H_ang": [2.19], "largest_move_of_a_slab_atom_but_H_ang": 0.1, "bader_charge_e": -0.36, "atoms'_Hirshfeld_moments_muB": [0.0], "moment_of_the_cell_muB": 0.0, "work_function_eV": 4.95}}, "free_atom's_unpaired_electrons": {"r²SCAN+rVV10": 2.0, "RPBE": 2.0, "PBEsol": 2.0}, "clean_slab_in_r²SCAN+rVV10": {"work_function_eV": 4.99}, "other_runs": "Those of the lone adatom, the clean slab and the other references are in this pair's record of two atoms, and each smaller cluster's in its own.", "notes_on_the_results": {"doubts": ["The program questioned the state or energy of the free atom in PBEsol (fractionally_occupied_shell)."]}, "run_times": ["search for a cluster's structures on the learned potential PET-MAD-S v1.6.0 (100 atoms): 506 s on 8 vCPUs (AMD EPYC).", "search for a cluster's structures on the learned potential PET-OMat-S v1.0.0 (100 atoms): 212 s on 8 vCPUs (AMD EPYC).", "r²SCAN+rVV10 points of a first look at a cluster (first steps chosen on PET-MAD-S v1.6.0, corrected to them), in the DFT code, 4 runs (100 atoms): 681 to 808 s each on 8 vCPUs (AMD EPYC 9755, Intel Xeon).", "r²SCAN+rVV10 points of a first look at a cluster (first steps chosen on PET-OMat-S v1.0.0, corrected to them), in the DFT code, 5 runs (100 atoms): 481 to 821 s each on 8 vCPUs (AMD EPYC 9755, Intel Xeon).", "r²SCAN+rVV10 points that relax a cluster, with the search for lower states (first steps chosen on PET-MAD-S v1.6.0, corrected to them), in the DFT code, 2 runs (100 atoms): 2,238 to 2,373 s each on 32 vCPUs (AMD EPYC 9755).", "RPBE points that relax a cluster, with the search for lower states (first steps chosen on PET-MAD-S v1.6.0, corrected to them), in the DFT code, 2 runs (100 atoms): 357 to 767 s each on 32 vCPUs (AMD EPYC, Intel Xeon).", "PBEsol points that relax a cluster, with the search for lower states (first steps chosen on PET-MAD-S v1.6.0, corrected to them), in the DFT code, 2 runs (100 atoms): 711 to 772 s each on 32 vCPUs (AMD EPYC 9755).", "r²SCAN+rVV10 single points of a cluster lifted off its slab, with the search for lower states, in the DFT code, 2 runs (4 atoms): 58 to 188 s each on 8 vCPUs (AMD EPYC, AMD EPYC 9755)."]}